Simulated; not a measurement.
{"property": "migration barrier, by several methods", "host": "C", "host_structure": "diamond-cubic", "defect": "interstitial Ca", "charge": 2, "unpaired_electrons": 2, "definition": "The highest point of the lowest path that was found on which the guest can travel without end in at least one direction, counted from the defect's lowest form (a form is a relaxed local minimum), at a fixed charge and spin. As for diffusion in equilibrium, the path needn't pass through that form, though a guest that starts there has to get out of it first. The guest may take a host atom's site while that atom stays beside it (within 3.3 Å for the lowest form, unless the path has a lower one, and about 4.7 Å on the way, or 0.3 Å more in the larger cell). It leaves out the energy to form the defect, and any trapping at others. That path is r²SCAN's, for travel in all three dimensions. Only this charge was tried. It needn't be the stable one at a given Fermi level.", "in_every_method": "The structures are r²SCAN's, in fixed supercells on the host's r²SCAN lattice, and the other methods' values are at those. A method shares the doubts of those that it builds on. There is no zero-point, thermal or spin–orbit term, and the two functionals have no added dispersion term. The number of unpaired electrons is held. A charged cell has a uniform background, and no correction, which would nearly cancel in a barrier.", "check_against_measurements": "The measured barriers were of guests and vacancies, mostly in silicon, all under 2.1 eV, and none of a halogen. RPA+ and CCSD(T) came no nearer than r²SCAN. The search can miss a lower form or path, which no later method would mend, and a measured barrier can include trapping or be along a harder direction.", "methods": [{"method": "r²SCAN", "program": "dft", "how": "Plane-wave PAW DFT, on the host's r²SCAN lattice, with the supercell fixed and all atoms free. Forms were relaxed from many starts and joined by climbing-image elastic bands, in r²SCAN at 420 eV, in 128 sites with one mean-value k-point. The search then went on from its low forms and hops in 432 sites with the Γ point. In all it took 210 relaxations and 222 bands in r²SCAN. r²SCAN's barrier is from single points on the deciding structures, at 520 eV with one mean-value k-point. Those runs were made earlier, and aren't among the times below.", "known_error": "It missed 20 measured barriers in covalent semiconductors by 0.11 eV on average (at worst 0.75 too low).", "doubts": ["Some of these results are doubtful; see the notes after them."], "barrier_eV": 2.46, "notes_on_the_results": {"doubts": ["In r²SCAN a form with the displaced host atom further from the guest, or the host further rearranged, lies up to 0.6 eV below the lowest compact form. It isn't the zero here, so the barrier may be too low by that much, or the defect may break up before it travels.", "If the spin changes on the way, to 0 unpaired electrons, the barrier in r²SCAN could be as low as 2.29 eV, or lower if opposite spins part. The crossing between the spins wasn't calculated.", "If the spin changes on the way, to 0 unpaired electrons, the barrier in HSE06 could be as low as 2.50 eV, or lower if opposite spins part. The crossing between the spins wasn't calculated. That was in the earlier runs, in which HSE06 also relaxed the structures."]}}, {"method": "HSE06", "program": "dft", "how": "r²SCAN's value, plus the change from r²SCAN to HSE06 in self-consistent single points, in 128 sites at 520 eV with one mean-value k-point.", "known_error": "It missed 20 measured barriers in covalent semiconductors by 0.14 eV on average (at worst 0.76 too low).", "doubts": ["Some of these results are doubtful; see the notes after them."], "barrier_eV": 2.71, "notes_on_the_results": {"doubts": ["r²SCAN's value in the smaller cell, where this and the later corrections are taken, differs from the larger cell's by 0.33 eV."]}}, {"method": "RPA+ on r²SCAN's orbitals", "program": "dft", "how": "r²SCAN's value, plus the change from r²SCAN to exact exchange with random-phase correlation and a local short-range correction, evaluated once on r²SCAN's orbitals. That is for the whole cell of 128 sites at 500 eV, without the cores' correlation, at the one k-point (½, ½, 0).", "known_error": "It missed 19 measured barriers in covalent semiconductors by 0.11 eV on average (at worst 0.78 too low). Another k-point moved its change by up to 0.24 eV in a test with a small gap, and by 0.03 or less in four others.", "doubts": ["Some of these results are doubtful; see the notes after them."], "barrier_eV": 2.76, "each_run_with_its_scf": ["22.0 minutes on 32 vCPUs, with 29 GiB", "26.6 minutes on 32 vCPUs, with 29 GiB"], "notes_on_the_results": {"doubts": ["r²SCAN's own value at that k-point differs by 0.38 eV from that with the cell's usual sampling, so the defect's levels disperse or its state differs."]}}, {"method": "RPA+ on HSE06's orbitals", "program": "dft", "how": "HSE06's value, plus the change from HSE06 to exact exchange with random-phase correlation and a local short-range correction, evaluated once on HSE06's orbitals. That is for the whole cell of 128 sites at 500 eV, without the cores' correlation, at the one k-point (½, ½, 0).", "known_error": "It missed 20 measured barriers in covalent semiconductors by 0.11 eV on average (at worst 0.77 too low). Other k-points moved its change by up to 0.05 eV in five hops in Si and Ge.", "doubts": ["Some of these results are doubtful; see the notes after them."], "barrier_eV": 2.74, "each_run_with_its_scf": ["28.6 minutes on 32 vCPUs, with 36 GiB", "38.1 minutes on 32 vCPUs, with 36 GiB"], "notes_on_the_results": {"doubts": ["HSE06's own value at that k-point differs by 0.35 eV from that with the cell's usual sampling, so the defect's levels disperse or its state differs."]}}, {"method": "CCSD(T) embedded in RPA+", "program": "dft", "how": "The value in RPA+ on HSE06's orbitals, plus the change when coupled cluster with singles, doubles and perturbative triples replaces it for a region around the defect, in the same cell and at the same k-point. It keeps about 8 to 11 virtual natural orbitals for each occupied one, with an MP2 correction for more. The rest of the crystal stays in RPA+.", "known_error": "It missed 20 measured barriers in covalent semiconductors by 0.11 eV on average (at worst 0.73 too low). A larger region or more virtual orbitals moved it by up to 0.03 eV in five simple closed-shell hops.", "why_null": "It wasn't run, since a region of whole shells, with all the nearest neighbours of the atoms that change, would have over about 33 occupied orbitals, the limit that was set for these machines' memory.", "barrier_eV": null}], "structures": {"about": "r²SCAN's places in the smaller cell, in Å, of the atoms near the change, at the minimum and then at the saddle, where like atoms are paired by nearness. The saddle needn't lie beside the minimum, so the arrows needn't show a single hop, and an atom's periodic image may be nearer to the guest than the place that is shown.", "unit_cell_ang": [[3.56, 0.0, 0.0], [0.0, 3.56, 0.0], [0.0, 0.0, 3.56]], "supercell_ang": [[0.0, 7.12, 7.12], [7.12, 0.0, 7.12], [7.12, 7.12, 0.0]], "atoms": ["Ca 0.00 0.00 0.00 → 0.45 0.20 0.39", "C 1.78 0.31 -0.31 → 2.28 -0.53 -0.63", "C 2.01 -0.99 -0.87 → 1.37 -1.36 -0.68", "C 1.36 1.32 -1.32 → 0.96 1.74 -1.74", "C 0.95 -1.82 -1.68 → 0.79 -2.03 -1.75", "C 2.91 -0.15 -1.80 → 2.90 0.09 -1.71", "C 2.01 0.87 0.99 → 2.17 0.90 1.02", "C -0.07 1.44 -1.45 → -0.22 1.09 -1.16", "C 2.76 -1.87 0.10 → 2.78 -1.89 0.14", "C 1.96 2.58 -0.74 → 1.86 2.60 -0.80", "C 1.96 0.74 -2.59 → 1.86 0.83 -2.58", "C -0.17 2.52 -2.52 → 0.06 2.62 -2.61", "C -0.16 -1.34 1.33 → -0.23 -1.35 1.25", "C 2.91 1.79 0.15 → 2.85 1.77 0.08", "C 0.07 -2.75 -0.79 → -0.04 -2.88 -0.83", "C 3.75 0.82 -0.82 → 3.76 0.92 -0.83", "C -0.88 0.03 -1.90 → -0.88 -0.09 -1.75", "C -0.89 1.89 -0.03 → -0.92 1.78 0.02", "C -0.87 -0.14 1.96 → -0.92 -0.17 1.94", "C -0.87 -1.96 0.13 → -0.90 -1.96 0.09", "C 0.95 1.68 1.82 → 1.01 1.70 1.85", "C -1.76 -0.95 -0.83 → -1.74 -0.98 -0.80", "C -1.77 0.83 0.95 → -1.76 0.79 0.96", "C 3.65 -0.98 0.98 → 3.69 -0.96 1.01", "C 1.84 -2.77 0.99 → 1.81 -2.78 0.99", "C 0.06 -0.94 -2.62 → 0.03 -1.00 -2.60", "C 3.61 -2.75 -0.80 → 3.61 -2.74 -0.80", "C 3.69 -1.01 -2.63 → 3.63 -0.95 -2.57", "C 2.76 -0.10 1.87 → 2.82 -0.08 1.89", "C 1.83 -2.74 -2.59 → 1.81 -2.79 -2.60", "C 4.56 -0.09 0.09 → 4.57 -0.06 0.09", "C 0.93 3.36 -3.37 → 0.95 3.47 -3.47", "C 0.07 0.78 2.75 → 0.08 0.77 2.75", "C 0.95 -3.65 0.10 → 0.92 -3.68 0.08", "C 0.06 2.62 0.93 → 0.07 2.60 0.94", "C 2.77 3.46 -1.68 → 2.74 3.48 -1.71", "C 2.77 1.68 -3.46 → 2.74 1.71 -3.49", "C -0.93 1.70 -3.53 → -0.83 1.70 -3.48", "C 0.97 -0.07 -3.48 → 0.96 -0.10 -3.45", "C 0.97 3.48 0.07 → 0.96 3.49 0.07", "C -0.93 3.53 -1.70 → -0.84 3.50 -1.70", "C -2.64 -0.07 0.07 → -2.63 -0.09 0.08", "C 0.96 -1.96 1.96 → 0.94 -1.93 1.91", "C 4.52 -1.87 -1.70 → 4.51 -1.85 -1.68", "C 2.71 -3.63 -1.69 → 2.71 -3.64 -1.69", "C 2.73 -1.86 -3.48 → 2.71 -1.85 -3.44", "C 1.83 2.55 -4.32 → 1.84 2.58 -4.36", "C 1.83 4.32 -2.55 → 1.85 4.37 -2.59", "C 3.66 2.58 -2.58 → 3.64 2.60 -2.60", "C 0.05 0.81 -4.36 → 0.07 0.80 -4.35", "C 0.05 4.36 -0.82 → 0.07 4.37 -0.81", "C 1.84 -1.00 2.77 → 1.85 -0.97 2.75", "C -1.84 0.81 -2.68 → -1.76 0.81 -2.62", "C -1.84 2.68 -0.82 → -1.79 2.64 -0.82", "C 5.42 -0.98 -0.81 → 5.42 -0.97 -0.80", "C 1.83 -4.53 -0.80 → 1.83 -4.55 -0.80", "C 4.58 1.71 -1.71 → 4.58 1.74 -1.72", "C 3.70 2.63 1.01 → 3.67 2.63 0.99"]}, "run_times": ["r²SCAN single point, in the DFT code, 2 runs (129 atoms): 11 to 13 s each on 16 vCPUs (AMD EPYC).", "HSE06 single point, in the DFT code, 2 runs (129 atoms): 52 to 70 s each on 16 vCPUs (AMD EPYC).", "RPA+ single point on r²SCAN's orbitals, in the DFT code, 2 runs (129 atoms): 1,320 to 1,599 s each on 32 vCPUs (AMD EPYC).", "RPA+ single point on HSE06's orbitals, in the DFT code, 2 runs (129 atoms): 1,719 to 2,287 s each on 32 vCPUs (AMD EPYC)."]}